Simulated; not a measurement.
{"reaction": "Ru(EtCp)2 + SiH(NH2)3 → RuH(EtCp) + Si(NH2)3(cyclo[C(CH2CH3)CHCHCHCH])", "site": "SiH(NH2)3 stands for a hydride on nitride. The surface is silicon nitride.", "what": "Exchange. It breaks Ru–C and Si–H, and makes Ru–H and Si–C.", "abbreviations": {"EtCp": "ethylcyclopentadienyl, C7H9"}, "about": "In area-selective deposition, unwanted growth often starts at a few sites or flaws of the surface that should stay bare. This is one first reaction at such a site, of a precursor, a fragment of one, an inhibitor, a co-reactant or a by-product. The second reactant is a small molecule that stands for one site of a surface, and its other groups only cap the bonds that would go on into the solid. It's free in the gas, so it lacks the solid's stiffness, crowding and neighbouring sites, and a cap that bends round and binds can set a value or a trend. Each molecule is taken as a monomer, though some dimerise, as many of Al's do. The entropies and rates are those of two free molecules, so they don't give a chance of sticking to a surface. The reaction was listed by rule, so the same pair may react faster in another way, and its molecules may never have been made. A complex may be held by a cap, and needn't be the lowest. Formulas show which atoms were joined at the start, and no multiple bonds.", "method": {"program": "PySCF 2.15.1, in Gaussian basis sets with density fitting. Elements beyond Kr have scalar-relativistic core potentials, and lighter ones no relativity.", "search": "The learned potential OrbMol-v2 searched each molecule's shapes, conformers and spins. It sought the path from random guesses with the bonds half made, and by drawing the free molecules together, and followed each saddle down on both sides. Isomers of one complex are taken to interconvert freely.", "structures": "The lowest few forms of each molecule and the lowest path's saddles were relaxed in ωB97X-D3(BJ), in def2-TZVP with def2-SVP on C and H. So were that path's intermediates, and the reactants' complex and the deepest one where the potential binds them by over 34 kJ/mol, in one whole spin. That functional also gave the harmonic vibrations (by finite differences), the dipoles, the Mayer bond orders and the Hirshfeld charges, whose free atoms are spherical, spin-restricted Hartree–Fock ones.", "energies": "Single points on those structures in def2-TZVPD, with no counterpoise correction. ωB97M-V is the main method, and each molecule has the spin that is lowest in it. Open shells are unrestricted, and so is a singlet saddle, pair's complex or molecule with a partly filled d shell, where ωB97X-D3(BJ) finds that lower. Those states were tested for stability only in that functional, from which the others start. The d⁰ molecules of Cr, Ru and Os were tested too, unless a doubt says otherwise, but are taken as open shells only where all four functionals prefer that by 8 kJ/mol or more, since exact exchange favours it. Other singlet molecules are restricted and untested. r²SCAN has no exact exchange, and usually puts barriers too low. Spin–orbit coupling is left out, but for the levels of free O, OH and halogen atoms, which are from separate first-order PBE0 runs in our DFT code.", "thermal_terms": "Ideal gases at 1 bar, of rigid rotors with unscaled harmonic vibrations, each in one conformer. The entropy of modes under about 100 cm⁻¹ is damped by Grimme's formula. All the methods share these terms.", "rates": "Transition-state theory from the free reactants over each saddle, with Eckart's tunnelling. That is in series with their meeting, as hard spheres 5 Å across, and with the products' parting, by detailed balance with such a meeting (or for a single product, with its falling apart at kT/h). They're forward rates, in the limit of high pressure, with any complex in a steady state. An error of 10 kJ/mol changes one eightfold at 300 °C. The shared entropies' error can be tenfold too, and isn't in the spread."}, "known_errors": ["Against measurements on small molecules, ωB97M-V missed three of our five marks. Its reaction enthalpies are off by 7 kJ/mol on average (8%) in 27 cases with no transition metal, which passed, and by 20 (24%) in 14 with one, which missed. Its 16 rates of abstraction are off threefold on average, which passed. Its 12 other rates are off twentyfold, and their changes between like cases by 106%, which missed. The worst are its only two of transition metals: Ti(NMe2)4 with NH3 is ten million times too slow, for no known reason, and Fe(CO)4 with H2, which changes spin, 20,000 times too fast. Its 20 activation energies are off by 7 kJ/mol (42%), which missed. In that order CCSD(T), which lacks that Ti case, is off by 6%, 16%, elevenfold, eightfold and 21%. Four more cases have no calculated rate. Nearly all the rates are of silanes and germanes, and none is of Mo, W, Ru, Rh or Ir, nor of an exchange between centres, a silylation, an addition to an oxo or a transfer of O.", "In 47 random cases with a rate, most of them small, a separate search from other random starts gave one over ten times higher in 1 (2%), by 300,000 times, and over ten times lower in 2.", "DFT refines only the potential's lowest saddle for a stage, unless that fails. ", "No site's model was checked against a measurement on a surface. So a small difference between two sites may be chance."], "molecules": {"Ru(EtCp)2": {"spin": "singlet", "reacting_bonds": ["Ru–C 2.16 Å, order 0.49; summed over that group's 5 donor atoms, 2.42"], "charges_e": ["Ru +0.30"], "dipole_D": 0.2, "symmetry_number": 2}, "SiH(NH2)3": {"spin": "singlet", "reacting_bonds": ["Si–H 1.49 Å, order 0.95"], "charges_e": ["Si +0.42"], "dipole_D": 1.11, "symmetry_number": 1}, "RuH(EtCp)": {"spin": "singlet", "reacting_bonds": ["Ru–H 1.66 Å, order 0.91"], "charges_e": ["Ru +0.29"], "dipole_D": 2.0, "symmetry_number": 1}, "Si(NH2)3(cyclo[C(CH2CH3)CHCHCHCH])": {"spin": "singlet", "reacting_bonds": ["Si–C 1.92 Å, order 0.85"], "charges_e": ["Si +0.45"], "dipole_D": 1.06, "symmetry_number": 1}}, "reaction_enthalpy_at_298_K_kJ_mol": {"ωB97M-V": 353.8, "PW6B95-D3(BJ)": 365.3, "PBE0-D3(BJ)": 355.9, "r²SCAN-D4": 353.5, "range": "11.8 kJ/mol, 3% of their mean size", "signs": "agree"}, "of_which_zero_point_kJ_mol": -10.5, "reaction_entropy_at_298_K_J_mol_K": 46.6, "ωB97M-V_reaction_free_energy_at_1_bar_kJ_mol": {"100 °C": 336.5, "200 °C": 331.8, "300 °C": 327.0, "400 °C": 322.2}, "paths": [{"whole_spin": "singlet", "tries": 100, "path": "The lowest found. A lower one may exist.", "stages": [{"imaginary_mode_cm-1": "232i", "enthalpy_over_the_free_reactants_at_298_K_kJ_mol": {"ωB97M-V": 218.2, "PW6B95-D3(BJ)": 209.9, "PBE0-D3(BJ)": 204.3, "r²SCAN-D4": 201.4, "range": "16.8 kJ/mol, 8% of their mean size", "signs": "agree"}, "of_which_zero_point_kJ_mol": 6.9, "entropy_at_298_K_J_mol_K": -209.8, "parting": ["Ru–C 2.31 Å, order 0.43; summed over that group's 5 donor atoms, 0.73", "Si–H 1.66 Å, order 0.51"], "forming": ["Ru–H 1.71 Å, order 0.42", "Si–C 2.31 Å, order 0.52"], "other_bonds_between_the_two": ["Ru–Si 2.54 Å, order 0.34", "Ru–N 2.15 Å, order 0.43"], "charge_on_the_first_reactants_atoms_e": 0.0, "structure_Å": "Ru 0.00 0.00 0.00; C 2.52 2.67 -2.22; H 2.97 3.41 -2.89; H 2.50 3.11 -1.21; H 1.47 2.52 -2.53; C 3.30 1.36 -2.26; H 3.40 1.03 -3.31; H 4.33 1.54 -1.90; C 2.68 0.21 -1.47; C 1.35 -0.29 -1.85; H 0.69 0.23 -2.55; C 1.32 -1.67 -1.60; H 0.48 -2.34 -1.82; C 2.60 -2.08 -1.11; H 2.87 -3.09 -0.80; C 3.42 -0.96 -1.08; H 4.46 -0.96 -0.76; C -0.58 -3.53 1.08; H -0.59 -4.63 1.04; H -0.76 -3.24 2.13; H 0.43 -3.19 0.80; C -1.62 -2.93 0.15; H -2.62 -3.31 0.41; H -1.43 -3.26 -0.89; C -1.65 -1.42 0.17; C -1.85 -0.55 -0.96; H -1.91 -0.88 -2.00; C -1.93 0.80 -0.52; H -2.10 1.67 -1.15; C -1.76 0.79 0.91; H -1.81 1.66 1.57; C -1.59 -0.57 1.32; H -1.43 -0.90 2.34; N 1.73 2.25 1.79; H 2.30 2.57 2.56; H 0.75 2.47 1.91; Si 2.23 1.05 0.63; H 0.85 1.48 -0.19; N 3.91 1.43 0.76; H 4.61 1.06 0.15; H 4.18 2.31 1.17; N 1.68 -0.51 1.25; H 1.47 -0.54 2.23; H 2.15 -1.34 0.93"}], "lowest_complexes_found": [{"what": "the products' complex", "enthalpy_over_the_free_reactants_at_298_K_kJ_mol": {"ωB97M-V": 94.0, "PW6B95-D3(BJ)": 101.8, "PBE0-D3(BJ)": 84.9, "r²SCAN-D4": 78.5, "range": "23.3 kJ/mol, 26% of their mean size", "signs": "agree"}, "entropy_at_298_K_J_mol_K": -198.6, "parting": ["Ru–C 2.11 Å, order 0.56; summed over that group's 5 donor atoms, 2.48", "Si–H 2.51 Å, order 0.00"], "forming": ["Ru–H 1.57 Å, order 0.76", "Si–C 1.90 Å, order 0.91"], "charge_on_the_first_reactants_atoms_e": 0.02}]}], "rates": {"°C": [100, 200, 300, 400], "log10_rate_constant_cm3_per_molecule_and_s": {"ωB97M-V": [-56.7, -46.2, -39.3, -34.6], "PW6B95-D3(BJ)": [-58.3, -47.5, -40.4, -35.4], "PBE0-D3(BJ)": [-57.0, -46.4, -39.5, -34.7], "r²SCAN-D4": [-56.7, -46.2, -39.3, -34.5], "range": [1.6, 1.3, 1.1, 0.9]}, "ωB97M-V_log10_chance_per_collision": [-47.2, -36.7, -29.9, -25.2], "ωB97M-V_limited_at_300_°C_by": "the products' parting, so this is only a ceiling, and the need to line up can make the real rate far lower", "ωB97M-V_tunnelling_factor_at_the_highest_saddle": [1.0, 1.0, 1.0, 1.0]}, "doubts": ["Some of these results are doubtful; see the notes after them."], "notes_on_the_results": {"doubts": ["The highest saddle is also held by another of the model's groups (Ru–N 2.15 Å, order 0.43). Unless that is a neighbouring group of the site itself, a surface may not offer it, so the saddle may lie too low."]}, "run_times": ["search over shapes, conformers and spins, with the learned potential OrbMol-v2, 2 runs (26 to 33 atoms): 158 to 310 s each on 16 vCPUs (AMD EPYC).", "ωB97X-D3(BJ) relaxations and vibrations, and single points in four functionals, in PySCF, 3 runs (18 to 33 atoms): 1,603 to 4,807 s each on 16 vCPUs (AMD EPYC).", "search over shapes, conformers and spins, with the learned potential OrbMol-v2, 2 runs (11 to 18 atoms): 30 to 103 s each on 4 vCPUs (AMD EPYC).", "ωB97X-D3(BJ) relaxations and vibrations, and single points in four functionals, in PySCF (11 atoms): 147 s on 8 vCPUs (AMD EPYC).", "search for a reaction's path, with the learned potential OrbMol-v2 (44 atoms): 4,938 s on 16 vCPUs (AMD EPYC).", "ωB97X-D3(BJ) saddle search and vibrations, and single points in four functionals, in PySCF (44 atoms): 10,057 s on 32 vCPUs (AMD EPYC).", "ωB97X-D3(BJ) relaxation of a complex, its vibrations, and single points in four functionals, in PySCF (44 atoms): 14,850 s on 32 vCPUs (AMD EPYC)."]}